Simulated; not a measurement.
{"material": "Pnma LaBO₃(101) on Fm-3m CaTe(100)", "family": "junctions of semiconductors and insulators", "design": {"substrate": "CaTe", "film": "LaBO3", "fit": 1}, "method": "One abrupt interface between two stoichiometric slabs in vacuum, at 0 K, with the film strained to the substrate. Indices are on the axes of each space group's standard setting. Each crystal was relaxed beforehand in r²SCAN+rVV10 in VASP. The learned potential PET-MAD ranked its faces and endings, and with D3 chose the arrangement, and but for magnetic metals and some other magnets set the film's thinning and inner displacements and each slab's far face, which DFT holds as they are. r²SCAN+rVV10 in our DFT code (PAW, 480 eV, dipole correction) relaxed up to 6 Å on each side of the interface, and the same atoms of each slab alone, for up to three pairs of endings. The values are those of the pair with the highest work of separation less the cost of its two cuts, which is the potential's less what the bare slabs gain in DFT. Band edges are those of the unstrained bulk crystals in HSE06, plus any spin–orbit shift from r²SCAN in VASP, lined up by the atoms' potentials in each slab's middle, and followed to the interface along any field there.", "check_against_measurements": {"summary": "The valence offsets were compared with published measurements on 103 pairs, whatever face was measured, and the conduction offsets on 40, many of them derived from measured gaps. They were 0.91 and 0.93 eV off (root mean square). Half of the valence offsets were within 0.38 eV, but 19 missed by over 1 eV, and the worst by 3.9 eV. Sorted afterwards, those with a face that is said to be made neutral by a partly filled plane, or with a warning of a field, did no better than predicting no change, and those with a gap of over 6 eV were about 1.2 eV off. The work and the dipole are unchecked. About a fifth of the library was added after this comparison: most of its magnets, ordered alloys and semimetals, every crystal of over 24 atoms, and those with Pr, Nd or a noble gas.", "properties": {"valence offset": {"bar": "missed, with a mean error in a change of 0.92 eV, against a bar of 0.35 and 1.76 for predicting no change", "least_change_taken_as_resolved": "0.95 eV"}, "conduction offset": {"bar": "missed, with a mean error in a change of 0.70 eV, against a bar of 0.35 and 1.42 for predicting no change", "least_change_taken_as_resolved": "0.95 eV"}}}, "known_limit": "Our DFT code often warns that a k-mesh, which is shifted off Γ, lacks the crystal's symmetry. For 107 bulk crystals with that warning, the HSE06 gaps were within 0.1 eV of VASP's. Its effect on the slabs is untested.", "warnings": ["Nothing tests how far the two crystals would react in time, or whether this interface could be grown. Other faces, endings or oxygen contents can give very different values."], "substrate": {"formula": "CaTe", "space_group": "Fm-3m", "lattice_lengths_A": [6.36, 6.36, 6.36], "face": "(100)", "cells_in_the_ending": 1, "outer_planes_before_relaxing": "CaTe, CaTe at 3.2 Å", "on_the_relaxed_bare_face": "each element's outermost atom lies at a depth of 0.0 Å for Te and 0.2 Å for Ca", "hse06_gap_eV": 2.02, "r2scan_rvv10_gap_without_spin_orbit_coupling_eV": 1.9, "spin_orbit_coupling_included": true, "bare_ionisation_energy_eV": 4.66, "bare_electron_affinity_eV": 2.64}, "film": {"formula": "LaBO3", "space_group": "Pnma", "lattice_lengths_A": [5.806, 5.108, 8.235], "face": "(101)", "cells_in_the_ending": 1, "outer_planes_before_relaxing": "O₂, LaB at 0.4 Å, LaO₂ at 0.9 Å, BO at 1.2 Å", "on_the_relaxed_bare_face": "each element's outermost atom lies at a depth of 0.0 Å for O, 0.3 Å for B and 0.5 Å for La", "note": "The lattice lengths are the unstrained crystal's, and the bare levels the strained film's.", "hse06_gap_eV": 6.73, "r2scan_rvv10_gap_without_spin_orbit_coupling_eV": 5.33, "spin_orbit_coupling_included": true, "bare_ionisation_energy_eV": 6.78, "bare_electron_affinity_eV": 0.04}, "fit": "2 cells of LaBO₃(101) on 5 of CaTe(100), with [010] along [01-3], in 101.1 Å² and 220 atoms; the film is strained by −0.2% and −1.6% in the plane and +1.0% along its normal", "values": {"valence_offset_eV": -3.14, "conduction_offset_eV": 1.57, "work_of_separation_J_per_m2": 0.55, "shortest_distance_across_A": 2.25, "interface_dipole_eV": -1.02, "alignment": "straddling (type I), with the lower conduction edge in CaTe and the higher valence edge in CaTe"}, "standard_errors": {}, "definitions": {"valence_offset_eV": "The film's valence edge less the substrate's.", "conduction_offset_eV": "The film's conduction edge less the substrate's.", "work_of_separation_J_per_m2": "The energy to part the interface into two relaxed slabs, with the film still strained.", "shortest_distance_across_A": "The shortest distance between an atom of the substrate and one of the film.", "interface_dipole_eV": "How far joining raises the film's levels against the substrate's, from where a common vacuum level puts them."}, "search": ["the learned potential PET-MAD, with D3's dispersion, relaxed 32 placings, and has a work of separation of 0.58 J/m² for this one", "CaTe ends, before relaxing and in one cell of its face, in CaTe, CaTe at 3.2 Å", "LaBO₃ ends, before relaxing and in one cell of its face, in O₂, LaB at 0.4 Å, LaO₂ at 0.9 Å, BO at 1.2 Å"], "other_endings": [], "bonding": "shortest distance across 2.25 Å (O–Ca, the film's atom first); contacts within 1.17 times their covalent radii and 0.7 Å of both atoms' shortest: O–Ca 4.0 per nm² at 2.25–2.73 Å, B–Ca 1.0 per nm² at 2.86 Å, La–Te 4.0 per nm² at 3.52–3.91 Å, La–Ca 1.0 per nm² at 3.66 Å", "structure": {"cell_A": [[4.497, 8.994, 0.0], [-8.994, 4.497, 0.0], [0.0, 0.0, 50.4]], "symbols": "Ca Te Ca Te Ca Te Ca Te Ca Te Ca Te Ca Te Ca Te Ca Te Ca Te Ca Te Ca Te Ca Te Ca Te Ca Te Ca Te Ca Te Ca Te Ca Te Ca Te Ca Te Ca Te Ca Te Ca Te Ca Te Ca Te Ca Te Ca Te Ca Te Ca Te O O La B O O La O B O O B O La O O B La O O O O La B O O La O B O O B O La O O B La O O O O La B O O La O B O O B O La O O B La O O O O La B O O La O B O O B O La O O B La O O O O La B O O La O B O O B O La O O B La O O O O La B O O La O B O O B O La O O B La O O O O La B O O La O B O O B O La O O B La O O O O La B O O La O B O O B O La O O B La O O", "substrate_atoms": 60, "positions_from_the_learned_potential_A": [[-2.24, 6.74, 7.03], [-4.49, 4.5, 6.87], [-4.49, 4.5, 10.07], [-2.25, 6.75, 10.13], [-2.25, 6.75, 13.28], [-4.5, 4.5, 13.28], [-4.5, 4.5, 16.46], [-2.25, 6.75, 16.46], [-2.31, 6.82, 19.7], [-4.47, 4.49, 19.61], [-4.46, 4.48, 22.64], [-2.41, 6.73, 23.11], [-2.24, 11.24, 7.03], [-4.49, 8.99, 6.87], [-4.49, 9.0, 10.07], [-2.25, 11.24, 10.13], [-2.25, 11.24, 13.28], [-4.5, 8.99, 13.28], [-4.5, 8.99, 16.46], [-2.25, 11.24, 16.46], [-2.22, 11.19, 19.66], [-4.5, 9.03, 19.69], [-4.55, 9.14, 23.22], [-2.06, 11.2, 22.89], [-6.74, 6.74, 7.03], [-8.99, 4.5, 6.87], [-8.99, 4.5, 10.07], [-6.74, 6.75, 10.13], [-6.75, 6.75, 13.28], [0.0, 0.0, 13.28], [0.0, 0.0, 16.46], [-6.75, 6.75, 16.46], [-6.73, 6.79, 19.59], [-4.45, 13.46, 19.61], [-8.68, 4.52, 22.74], [-6.79, 6.91, 22.64], [2.25, 6.74, 7.03], [0.0, 4.5, 6.87], [0.01, 4.5, 10.07], [2.25, 6.75, 10.13], [2.25, 6.75, 13.28], [0.0, 4.5, 13.28], [0.0, 4.5, 16.46], [2.25, 6.75, 16.46], [2.27, 6.76, 19.64], [-0.07, 4.54, 19.5], [-0.18, 4.57, 22.43], [2.18, 6.73, 22.8], [-2.24, 2.25, 7.03], [0.0, 8.99, 6.87], [0.01, 9.0, 10.07], [-2.25, 2.25, 10.13], [-2.25, 2.25, 13.28], [0.0, 8.99, 13.28], [0.0, 8.99, 16.46], [-2.25, 2.25, 16.46], [-2.24, 2.16, 19.71], [-0.0, 8.96, 19.69], [0.02, 8.9, 23.08], [-2.12, 2.18, 22.94], [1.25, 8.01, 43.53], [-2.17, 1.19, 43.53], [0.3, 1.41, 43.04], [2.23, 8.88, 43.18], [-6.26, 6.01, 42.66], [-7.29, 3.9, 42.7], [-3.05, 3.09, 42.38], [3.28, 8.36, 42.41], [-6.2, 4.66, 42.43], [-0.3, 10.15, 41.82], [-5.12, 4.13, 41.75], [0.61, 9.69, 40.91], [0.18, 1.48, 40.73], [-2.38, 11.19, 40.99], [0.6, 8.38, 40.51], [-2.85, 1.49, 40.5], [-7.74, 5.43, 40.05], [3.18, 8.4, 39.97], [-6.73, 6.25, 39.63], [-7.77, 4.13, 39.66], [-1.76, 9.55, 38.83], [-5.23, 2.68, 38.85], [-2.72, 2.92, 38.46], [-0.76, 10.38, 38.4], [-0.17, 2.96, 37.97], [-1.14, 0.82, 37.99], [-6.17, 4.66, 37.67], [0.28, 9.9, 37.66], [-0.13, 1.64, 37.59], [-3.32, 11.64, 36.99], [-8.18, 5.7, 36.7], [-2.38, 11.19, 36.1], [-2.79, 2.95, 36.04], [3.66, 8.18, 36.02], [-2.35, 9.88, 35.72], [-5.86, 3.02, 35.7], [-1.75, 2.46, 35.29], [0.17, 9.92, 35.21], [-0.76, 3.3, 34.85], [-1.75, 1.16, 34.87], [-4.74, 11.04, 34.04], [-8.24, 4.18, 34.04], [-5.67, 4.41, 33.68], [-3.75, 11.87, 33.61], [-3.15, 4.45, 33.18], [-4.13, 2.31, 33.2], [-0.16, 1.66, 32.88], [-2.71, 11.39, 32.86], [-3.12, 3.14, 32.8], [2.68, 8.63, 32.19], [-2.17, 2.7, 31.91], [3.63, 8.19, 31.31], [-5.78, 4.44, 31.24], [0.67, 9.67, 31.23], [-5.33, 11.37, 30.93], [-8.85, 4.52, 30.91], [-4.74, 3.95, 30.49], [-2.8, 11.42, 30.41], [-3.71, 4.76, 30.1], [-4.79, 2.66, 30.0], [1.14, 8.13, 29.06], [-2.17, 1.16, 29.36], [0.33, 1.4, 28.92], [2.23, 8.91, 28.8], [-5.96, 5.84, 28.46], [-7.19, 3.84, 28.27], [-3.09, 3.14, 28.03], [3.3, 8.34, 28.14], [-6.08, 4.58, 27.94], [-0.62, 10.06, 27.03], [-5.18, 4.1, 27.02], [0.47, 9.74, 26.25], [-0.02, 1.49, 26.51], [-2.51, 11.25, 26.38], [0.44, 8.78, 25.28], [1.69, 10.25, 26.61], [-7.97, 5.47, 25.77], [2.93, 8.44, 25.76], [-6.81, 6.17, 25.78], [-8.22, 4.33, 25.02], [-1.0, 3.52, 43.53], [0.08, 5.69, 43.53], [2.55, 5.91, 43.04], [-0.01, 4.38, 43.18], [-4.02, 10.5, 42.66], [-5.04, 8.39, 42.7], [-0.81, 7.59, 42.38], [1.04, 3.86, 42.41], [-3.95, 9.16, 42.43], [-2.55, 5.65, 41.82], [-2.87, 8.63, 41.75], [-1.64, 5.19, 40.91], [2.43, 5.97, 40.73], [-4.63, 6.69, 40.99], [-1.65, 3.88, 40.51], [-0.6, 5.99, 40.5], [-5.49, 9.93, 40.05], [0.93, 3.91, 39.97], [-4.48, 10.75, 39.63], [-5.52, 8.63, 39.66], [-4.01, 5.05, 38.83], [-2.98, 7.18, 38.85], [-0.47, 7.42, 38.46], [-3.01, 5.88, 38.4], [2.08, 7.46, 37.97], [1.11, 5.31, 37.99], [-3.92, 9.16, 37.67], [-1.97, 5.4, 37.66], [2.12, 6.14, 37.59], [-5.57, 7.14, 36.99], [-5.93, 10.2, 36.7], [-4.63, 6.7, 36.1], [-0.54, 7.44, 36.04], [1.41, 3.68, 36.02], [-4.6, 5.38, 35.72], [-3.61, 7.52, 35.7], [0.5, 6.96, 35.29], [-2.07, 5.43, 35.21], [1.49, 7.79, 34.85], [0.5, 5.66, 34.87], [-6.99, 6.54, 34.04], [-6.0, 8.67, 34.04], [-3.42, 8.91, 33.68], [-6.0, 7.38, 33.61], [-0.9, 8.95, 33.18], [-1.88, 6.81, 33.2], [2.09, 6.15, 32.88], [-4.96, 6.89, 32.86], [-0.87, 7.63, 32.8], [0.43, 4.14, 32.19], [0.08, 7.19, 31.91], [1.38, 3.69, 31.31], [-3.53, 8.94, 31.24], [-1.58, 5.17, 31.23], [-7.58, 6.87, 30.93], [-6.6, 9.01, 30.91], [-2.5, 8.46, 30.48], [-5.05, 6.91, 30.45], [-1.5, 9.29, 30.05], [-2.53, 7.17, 30.0], [-1.02, 3.57, 29.27], [0.03, 5.69, 29.29], [2.55, 5.94, 28.93], [0.0, 4.39, 28.87], [-3.88, 10.44, 28.35], [-4.96, 8.34, 28.38], [-1.01, 7.65, 27.98], [1.07, 3.85, 28.19], [-3.93, 9.13, 27.94], [-2.59, 5.71, 27.27], [-3.05, 8.65, 27.01], [-1.52, 5.19, 26.54], [2.43, 5.93, 26.5], [-4.64, 6.68, 26.51], [-1.51, 3.87, 26.23], [-0.4, 5.94, 26.35], [-5.54, 9.93, 25.73], [0.9, 3.88, 25.86], [-4.54, 10.74, 25.3], [-5.58, 8.61, 25.31]], "relaxed_positions_A": [[-2.24, 6.74, 7.03], [-4.49, 4.5, 6.87], [-4.49, 4.5, 10.07], [-2.25, 6.75, 10.13], [-2.25, 6.75, 13.28], [-4.5, 4.5, 13.28], [-4.5, 4.5, 16.46], [-2.25, 6.75, 16.46], [-2.31, 6.8, 19.69], [-4.47, 4.46, 19.61], [-4.44, 4.42, 22.65], [-2.4, 6.67, 23.16], [-2.24, 11.24, 7.03], [-4.49, 8.99, 6.87], [-4.49, 9.0, 10.07], [-2.25, 11.24, 10.13], [-2.25, 11.24, 13.28], [-4.5, 8.99, 13.28], [-4.5, 8.99, 16.46], [-2.25, 11.24, 16.46], [-2.21, 11.17, 19.65], [-4.49, 9.02, 19.7], [-4.56, 9.1, 23.2], [-2.04, 11.15, 22.91], [-6.74, 6.74, 7.03], [-8.99, 4.5, 6.87], [-8.99, 4.5, 10.07], [-6.74, 6.75, 10.13], [-6.75, 6.75, 13.28], [0.0, 0.0, 13.28], [0.0, 0.0, 16.46], [-6.75, 6.75, 16.46], [-6.72, 6.77, 19.58], [-4.44, 13.45, 19.61], [-8.65, 4.47, 22.74], [-6.77, 6.87, 22.64], [2.25, 6.74, 7.03], [0.0, 4.5, 6.87], [0.01, 4.5, 10.07], [2.25, 6.75, 10.13], [2.25, 6.75, 13.28], [0.0, 4.5, 13.28], [0.0, 4.5, 16.46], [2.25, 6.75, 16.46], [2.27, 6.75, 19.64], [-0.06, 4.51, 19.49], [-0.15, 4.51, 22.41], [2.18, 6.7, 22.81], [-2.24, 2.25, 7.03], [0.0, 8.99, 6.87], [0.01, 9.0, 10.07], [-2.25, 2.25, 10.13], [-2.25, 2.25, 13.28], [0.0, 8.99, 13.28], [0.0, 8.99, 16.46], [-2.25, 2.25, 16.46], [-2.24, 2.14, 19.7], [-0.0, 8.94, 19.71], [0.0, 8.84, 23.16], [-2.11, 2.13, 22.96], [1.24, 8.03, 43.55], [-2.17, 1.21, 43.56], [0.3, 1.43, 43.06], [2.23, 8.9, 43.2], [-6.27, 6.03, 42.69], [-7.29, 3.92, 42.72], [-3.06, 3.11, 42.41], [3.28, 8.38, 42.43], [-6.2, 4.68, 42.46], [-0.3, 10.17, 41.85], [-5.12, 4.15, 41.77], [0.61, 9.71, 40.94], [0.18, 1.5, 40.76], [-2.38, 11.21, 41.01], [0.6, 8.4, 40.53], [-2.85, 1.51, 40.53], [-7.74, 5.45, 40.08], [3.18, 8.42, 40.0], [-6.73, 6.27, 39.66], [-7.77, 4.15, 39.68], [-1.76, 9.57, 38.85], [-5.23, 2.7, 38.87], [-2.72, 2.94, 38.48], [-0.76, 10.4, 38.42], [-0.17, 2.98, 37.99], [-1.14, 0.83, 38.02], [-6.17, 4.68, 37.69], [0.28, 9.92, 37.68], [-0.13, 1.66, 37.61], [-3.33, 11.66, 37.01], [-8.18, 5.72, 36.73], [-2.38, 11.21, 36.13], [-2.79, 2.97, 36.06], [3.66, 8.2, 36.05], [-2.35, 9.9, 35.74], [-5.86, 3.04, 35.73], [-1.75, 2.48, 35.32], [0.17, 9.94, 35.24], [-0.76, 3.32, 34.87], [-1.75, 1.18, 34.89], [-4.74, 11.06, 34.07], [-8.25, 4.2, 34.06], [-5.67, 4.43, 33.71], [-3.75, 11.89, 33.63], [-3.15, 4.47, 33.2], [-4.13, 2.33, 33.22], [-0.16, 1.68, 32.9], [-2.71, 11.41, 32.89], [-3.12, 3.16, 32.82], [2.68, 8.65, 32.22], [-2.17, 2.72, 31.94], [3.63, 8.21, 31.33], [-5.78, 4.46, 31.27], [0.67, 9.69, 31.25], [-5.33, 11.39, 30.95], [-8.85, 4.54, 30.93], [-4.74, 3.97, 30.51], [-2.81, 11.44, 30.43], [-3.71, 4.78, 30.13], [-4.78, 2.68, 30.05], [1.13, 8.15, 29.07], [-2.18, 1.18, 29.37], [0.32, 1.42, 28.93], [2.23, 8.93, 28.81], [-5.98, 5.88, 28.49], [-7.2, 3.87, 28.3], [-3.12, 3.16, 28.04], [3.3, 8.36, 28.15], [-6.1, 4.62, 27.97], [-0.61, 10.12, 27.07], [-5.2, 4.15, 27.04], [0.47, 9.76, 26.3], [-0.04, 1.5, 26.51], [-2.52, 11.29, 26.39], [0.43, 8.76, 25.37], [1.69, 10.29, 26.61], [-7.98, 5.51, 25.77], [2.94, 8.47, 25.77], [-6.84, 6.23, 25.81], [-8.2, 4.35, 25.05], [-1.0, 3.54, 43.55], [0.08, 5.71, 43.56], [2.55, 5.92, 43.06], [-0.02, 4.4, 43.2], [-4.02, 10.52, 42.69], [-5.04, 8.41, 42.72], [-0.81, 7.61, 42.41], [1.04, 3.88, 42.43], [-3.95, 9.18, 42.46], [-2.55, 5.67, 41.85], [-2.87, 8.64, 41.77], [-1.64, 5.21, 40.94], [2.42, 5.99, 40.76], [-4.63, 6.71, 41.01], [-1.65, 3.9, 40.53], [-0.6, 6.01, 40.53], [-5.49, 9.95, 40.08], [0.93, 3.93, 40.0], [-4.48, 10.77, 39.66], [-5.52, 8.65, 39.68], [-4.01, 5.07, 38.85], [-2.98, 7.2, 38.87], [-0.47, 7.44, 38.48], [-3.01, 5.9, 38.42], [2.08, 7.48, 37.99], [1.1, 5.33, 38.02], [-3.92, 9.18, 37.69], [-1.97, 5.42, 37.68], [2.12, 6.16, 37.61], [-5.57, 7.16, 37.01], [-5.93, 10.22, 36.73], [-4.63, 6.72, 36.13], [-0.54, 7.46, 36.06], [1.41, 3.7, 36.05], [-4.6, 5.4, 35.74], [-3.61, 7.54, 35.73], [0.5, 6.98, 35.32], [-2.08, 5.44, 35.24], [1.49, 7.81, 34.87], [0.5, 5.68, 34.89], [-6.99, 6.56, 34.07], [-6.0, 8.69, 34.06], [-3.42, 8.93, 33.71], [-6.0, 7.4, 33.63], [-0.9, 8.97, 33.2], [-1.88, 6.82, 33.22], [2.09, 6.17, 32.9], [-4.96, 6.91, 32.89], [-0.87, 7.65, 32.82], [0.43, 4.16, 32.22], [0.08, 7.21, 31.94], [1.38, 3.71, 31.33], [-3.53, 8.96, 31.27], [-1.58, 5.19, 31.25], [-7.58, 6.89, 30.95], [-6.6, 9.03, 30.93], [-2.5, 8.48, 30.5], [-5.05, 6.94, 30.47], [-1.49, 9.31, 30.09], [-2.53, 7.19, 30.02], [-1.03, 3.59, 29.29], [0.03, 5.71, 29.32], [2.54, 5.96, 28.94], [-0.01, 4.41, 28.89], [-3.87, 10.47, 28.39], [-4.97, 8.38, 28.4], [-1.01, 7.68, 27.99], [1.06, 3.86, 28.2], [-3.93, 9.17, 27.97], [-2.62, 5.75, 27.3], [-3.05, 8.7, 27.04], [-1.56, 5.22, 26.58], [2.4, 5.96, 26.5], [-4.67, 6.72, 26.54], [-1.54, 3.89, 26.28], [-0.42, 5.97, 26.4], [-5.56, 9.96, 25.74], [0.87, 3.92, 25.87], [-4.55, 10.79, 25.35], [-5.59, 8.66, 25.31]], "largest_force_eV_per_A": 0.055}, "run_times": ["structure search with the learned potential PET-MAD and D3 (220 atoms): 601 s on 16 vCPUs (AMD EPYC).", "r²SCAN+rVV10 potentials and edges of a bulk crystal in our DFT code, 2 runs (2 to 20 atoms): 4 to 9 s each on 16 vCPUs (AMD EPYC).", "HSE06 band edges of a bulk crystal in our DFT code, 2 runs (2 to 20 atoms): 4 to 14 s each on 16 vCPUs (AMD EPYC).", "r²SCAN+rVV10 relaxation of a slab in our DFT code, 3 runs (60 to 220 atoms): 27 to 971 s each on 16 vCPUs (AMD EPYC).", "r²SCAN+rVV10 single point of a slab in our DFT code, 3 runs (60 to 220 atoms): 22 to 325 s each on 16 vCPUs (AMD EPYC, Intel Xeon)."]}